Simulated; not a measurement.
{"material": "P6₃/mmc Sm(0001) on Cccm SrGa₂Te₄(010)", "family": "metals on semiconductors and insulators", "design": {"substrate": "SrGa2Te4", "film": "Sm", "fit": 1}, "method": "Our DFT code. r²SCAN+rVV10 with PAW at 480 eV and a dipole correction, on two stoichiometric slabs that meet at one interface, in vacuum. A metal's slab is about 12 Å thick, and another's about 18 to 22 Å, or less in the densest crystals. The learned potential PET-MAD, with D3, thins the strained film, relaxes each slab's far face, and searches the placings of a few stored endings. It moves a magnetic metal, and some other magnets, only as a whole, and those thin as a usual metal does. For up to three pairs of endings, DFT then relaxes up to 6 Å on each side of the interface, with the rest of the film rigid, and the same atoms of each slab alone. The values are those of the pair with the highest work of separation less the cost of its two cuts, which is the potential's less what the bare slabs gain in DFT. Band edges are the unstrained bulk crystals' in HSE06, plus spin–orbit shifts from r²SCAN in VASP where an element is as heavy as Cu (in a magnet, only with Se, Br, Te or I). They are lined up by the atoms' potentials in each slab's middle, and followed to the interface along any field there. Where a metal's carriers enter r²SCAN's own bands, they are read just behind the relaxed atoms. The crystals were relaxed once beforehand in VASP's r²SCAN+rVV10, and PET-MAD ranked their faces.", "check_against_measurements": {"summary": "The barriers were compared with published measurements on 249 pairs, whatever face was measured and with a pair's two barriers related by its measured gap, and were 0.45 eV off for electrons and 0.53 for holes (root mean square), with the largest misses on wide gaps. Their differences between two substrates under one metal beat predicting none, though for electrons only narrowly without the gaps of over 5 eV, but those between two metals on one substrate didn't: they were 0.44 eV off against 0.38, though 70% of those measured at 0.2 eV or more had the right sign. The works were compared with those of 62 pairs, mostly from liquid drops on ceramics or glass and then raised by 28% (the median by which the solid metals' calculated surface energies exceed their liquids' measured surface tensions), and were 0.76 J/m² too high on average, most of all on nitrides, SiC and diamond, and their differences were worse than predicting none (1.04 against 0.54 J/m²). The dipole is unchecked. Where two metals' barriers were calculated to differ by 0.65 eV or more, the measured difference was typically a third of that, so a ranking of metals is the calculation's, and may not hold in real contacts. The 25 electron barriers that were calculated at 0.6 eV or less, with 1.5 eV or more for holes, were 0.5 eV too low on average. About a fifth of the library was added after this comparison: most of its magnets, ordered alloys and semimetals, every crystal of over 24 atoms, and those with Pr, Nd or a noble gas. Eleven electron barriers with those metals, seven of them Cr's, were then 0.77 eV off, or 0.43 without Cr on BN, which was 2.2 eV too low. Three more were stopped unfinished.", "properties": {"electron barrier": {"bar": "missed, with an error in a change of substrate of 0.63 eV, against a bar of 0.40 and 1.31 for predicting no change", "least_change_taken_as_resolved": "0.65 eV"}, "hole barrier": {"bar": "missed, with an error in a change of substrate of 0.80 eV, against a bar of 0.40 and 1.71 for predicting no change", "least_change_taken_as_resolved": "0.8 eV"}}, "failed": {"a barrier's change between two metals on one substrate": "an error of 0.44 eV, against a bar of 0.40 and 0.38 for predicting no change", "work of separation": "an error in a change of 1.04 J/m², against a bar of 0.45 and 0.54 for predicting no change"}}, "known_limit": "Against measurements of liquid metals on crystals with a gap, this method's works of separation did worse than predicting no change. They are those of ideal, clean faces, and can be many times the measured ones, above all on diamond, SiC and nitrides. Where our DFT code holds a lanthanide's 4f shell in the core, it uses pslibrary's PAW files with an added f projector. That projector was set by agreement with VASP, so a repeat in VASP isn't wholly independent. Our DFT code often warns that a k-mesh, which is shifted off Γ, lacks the crystal's symmetry. For 107 bulk crystals with that warning, the HSE06 gaps were within 0.1 eV of VASP's. Its effect on the slabs is untested.", "no_result": "In the learned potential PET-MAD the two crystals' atoms mix at once, so the search found no abrupt interface.", "run_times": ["HSE06 band edges of a bulk crystal in our DFT code (14 atoms): 17 s on 16 vCPUs (AMD EPYC).", "r²SCAN+rVV10 potentials and edges of a bulk crystal in our DFT code (14 atoms): 12 s on 16 vCPUs (Intel Xeon)."]}